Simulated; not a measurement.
{"property": "nucleation of a metal on a surface: a small cluster, flat against heaped", "metal": "Nb", "atoms": 3, "substrate": "bare TiC(100)", "series": ["Nb clusters on bare TiC(100), by the number of atoms", "Clusters of 3 atoms on bare TiC(100), by the metal", "Clusters of 3 Nb atoms, by the substrate"], "slab": "The slab was cut from the bulk crystal, with 4 atomic layers. The lowest 2 are held at the bulk's places. Its cell has 104 atoms. ", "method": "Plane-wave PAW DFT, with a dipole correction, a 3×3 k-mesh and 0.15 eV of Gaussian smearing, from which the energies are extrapolated to none. r²SCAN+rVV10 (cutoff 450 eV) chose the structures. RPBE (420 eV) and PBEsol (420 eV) relaxed those again wherever they give a value, with no wider search. All are on r²SCAN+rVV10's lattice. In the DFT code each final energy had a search for lower electronic states with collinear spins, which doesn't try every magnetic order. There is no spin–orbit, zero-point or thermal term, and no vibrations were calculated. The free atom is in each method's lowest state, which needn't be the real atom's.", "search": "The learned potentials PET-MAD-S v1.6.0 and PET-OMat-S v1.0.0 (with D3) and a third one relaxed 370 random, grown and altered starts, and any that split or came within 4.3 Å of its periodic image was dropped. r²SCAN+rVV10 at 450 eV on a 2×2 k-mesh shifted off Γ began to relax 14 of their low structures, and went on with 5, of which 2 had the full settings. A potential also chose some of the relaxations' steps, but every structure here ends on DFT's own forces (at most 0.06 eV/Å, or 0.08 in the other relaxed methods).", "definitions": "A cluster is heaped if an atom sits on top of others, or stands over 1.2 Å above one and clearly further from the slab, so an upright one counts. Any other is called flat, and can be tilted, puckered or even three-dimensional. Either may be a saddle. One under which a bond of the slab has parted counts apart, as reacted. Reactions, alloying and defects weren't searched for. But for their difference, the energies are of the lower of flat and heaped, and a positive binding is a gain.", "known_errors": "This method missed our own marks against measurements. In r²SCAN+rVV10, dimers' binding on metals had a median error of 47% (0.09 eV; always guessing the measured median gives 34%), too strong in 6 of 14, with the right sign in 10 of 11 changes over 0.1 eV. Lone atoms' binding, nearly all on metals, had a median error of 26% (0.53 eV; always guessing the measured median gives 15%), too strong in 21 of 26, with the right sign in 48 of 62 changes over 0.1 eV. Whether the flat cluster of six is the lower gave the observed wetting in 50 of 59 pairs, and wrongly said 'wets' in 9 and 'does not wet' in 0, while guessing that metals alone are wetted gets 50. No nitride, silica or passivated face was among these. A search of twice the effort from another seed, on 25 random pairs of this sort, ended over 0.1 eV lower for 8 of 129 structures and as much higher for 1 (by at most 1.2 eV, or 11% of that one's binding against free atoms). It found 6 forms that the first hadn't, and missed 3. With a denser mesh (and a metal one layer thicker) or a wider sheet, the binding per atom of 12 clusters of four against free atoms moved by at most 0.09 eV (2%). Heaped less flat moved by at most 0.11 eV (10% of its mean size), but for one case whose new search missed the lowest heap, by 2.0 eV.", "doubts": ["Some of these results are doubtful; see the notes after them."], "energies_eV": {"binding per atom, against lone adatoms": {"r²SCAN+rVV10": 0.72, "RPBE": 0.79, "PBEsol": 0.86}, "binding of the last atom, against a lone adatom": {"r²SCAN+rVV10": 1.41, "RPBE": 1.48, "PBEsol": 1.61}, "energy per atom over the bulk metal": {"r²SCAN+rVV10": 1.49, "RPBE": 1.33, "PBEsol": 1.41}, "binding per atom, against free atoms": {"r²SCAN+rVV10": 5.27, "RPBE": 5.06, "PBEsol": 6.29}}, "agreement_on_the_sign": {"binding per atom, against lone adatoms": "all 3 methods agree"}, "forms_not_found": {"heaped": "Of the heaped structures that r²SCAN+rVV10 followed, 2 became flat and 1 reacted with the surface."}, "reacted_over_the_lowest_intact_in_r²SCAN+rVV10_eV": -0.17, "structures_in_r²SCAN+rVV10": {"surface_cell_ang": [[11.02, 0.0], [0.0, 11.02]], "flat": {"shape": "planar", "raised_atoms": 0, "distances_between_neighbours_ang": [2.63, 2.65, 2.66], "each_atom's_nearest_in_the_slab_ang": ["C 2.11, C 2.20", "C 2.10, C 2.18", "C 2.10, C 2.12"], "heights_over_the_clean_slab's_highest_atom_but_H_ang": [1.95, 1.94, 2.09], "largest_move_of_a_slab_atom_but_H_ang": 0.72, "bader_charge_e": 2.07, "atoms'_Hirshfeld_moments_muB": [-0.1, -0.1, 0.0], "moment_of_the_cell_muB": -0.1, "work_function_eV": 3.19, "binding_within_the_cluster_lifted_off_and_frozen_eV": 6.0, "binding_of_that_frozen_cluster_to_the_slab_eV": 9.8, "distance_to_its_periodic_image_ang": 8.4, "atoms_from_its_middle_ang": ["Nb 1.52 -0.09 -0.05", "Nb -0.69 1.37 -0.05", "Nb -0.83 -1.28 0.10"], "nearest_slab_atoms_ang": ["C 0.67 -1.68 -1.31", "C -0.26 2.42 -1.82", "C 2.31 0.71 -1.83", "C -1.81 -0.03 -1.30", "Ti -1.59 -2.36 -2.08", "Ti 0.22 0.33 -2.22", "Ti -2.49 2.04 -2.09", "Ti 2.82 -1.50 -2.09"]}, "reacted": {"shape": "planar", "distances_between_neighbours_ang": [2.54, 2.56, 2.92], "each_atom's_nearest_in_the_slab_ang": ["C 2.06, C 2.06", "C 2.07", "C 2.07, C 2.07"], "heights_over_the_clean_slab's_highest_atom_but_H_ang": [1.98, 2.1, 1.98], "slab_bonds_parted": {"C–Ti": 2}, "largest_move_of_a_slab_atom_but_H_ang": 1.38, "bader_charge_e": 1.96, "atoms'_Hirshfeld_moments_muB": [0.1, 0.2, 0.1], "moment_of_the_cell_muB": 0.5, "work_function_eV": 3.23, "distance_to_its_periodic_image_ang": 8.2, "atoms_from_its_middle_ang": ["Nb -0.97 1.30 -0.04", "Nb 1.37 0.27 0.08", "Nb -0.39 -1.56 -0.04"], "nearest_slab_atoms_ang": ["C -1.93 -0.38 -0.75", "C -0.77 2.06 -1.94", "C 0.09 -2.19 -1.95", "C 1.81 0.37 -1.94", "Ti -0.23 -0.04 -2.26", "Ti -2.95 1.71 -2.10", "Ti -2.06 -2.70 -2.10", "Ti 2.27 -1.80 -2.10", "Ti 1.40 2.55 -2.10"]}}, "lone_adatom": {"binding_against_the_free_atom_eV": {"r²SCAN+rVV10": 4.55, "RPBE": 4.27, "PBEsol": 5.43}, "in_r²SCAN+rVV10": {"each_atom's_nearest_in_the_slab_ang": ["C 2.01, C 2.01"], "heights_over_the_clean_slab's_highest_atom_but_H_ang": [1.73], "largest_move_of_a_slab_atom_but_H_ang": 0.34, "bader_charge_e": 0.84, "atoms'_Hirshfeld_moments_muB": [0.0], "moment_of_the_cell_muB": 0.0, "work_function_eV": 3.78}}, "free_atom's_unpaired_electrons": {"r²SCAN+rVV10": 5.0, "RPBE": 5.0, "PBEsol": 5.0}, "bulk_metal_cohesive_energy_eV": {"r²SCAN+rVV10": 6.76, "RPBE": 6.39, "PBEsol": 7.7}, "clean_slab_in_r²SCAN+rVV10": {"work_function_eV": 4.5}, "other_runs": "Those of the lone adatom, the clean slab and the other references are in this pair's record of two atoms, and each smaller cluster's in its own.", "notes_on_the_results": {"doubts": ["With 3 Nb a reacted structure lies lower in r²SCAN+rVV10, so the intact ones that the energies use are only metastable.", "The program questioned the state or energy of the free atom in PBEsol (fractionally_occupied_shell)."]}, "run_times": ["relaxations with a learned potential, and not DFT, 3 runs (107 atoms): 2 to 11 s each on one shared H100.", "search for a cluster's structures on the learned potential PET-MAD-S v1.6.0 (107 atoms): 330 s on 8 vCPUs (Intel Xeon).", "search for a cluster's structures on the learned potential PET-OMat-S v1.0.0 (107 atoms): 309 s on 8 vCPUs (Intel Xeon).", "r²SCAN+rVV10 points of a first look at a cluster, in the DFT code, 4 runs (107 atoms): 10 to 16 s each on one H100.", "r²SCAN+rVV10 points of a first look at a cluster (first steps chosen on PET-MAD-S v1.6.0, corrected to them), in the DFT code, 5 runs (107 atoms): 18 to 26 s each on one H100.", "r²SCAN+rVV10 points of a first look at a cluster (first steps chosen on PET-OMat-S v1.0.0, corrected to them), in the DFT code, 5 runs (107 atoms): 17 to 28 s each on one H100.", "r²SCAN+rVV10 points that relax a cluster (first steps chosen on PET-MAD-S v1.6.0, corrected to them), in the DFT code (107 atoms): 61 s on one H100.", "r²SCAN+rVV10 points that relax a cluster (first steps chosen on PET-OMat-S v1.0.0, corrected to them), in the DFT code, 2 runs (107 atoms): 44 to 48 s each on one H100.", "r²SCAN+rVV10 points that relax a cluster, with the search for lower states (first steps chosen on PET-OMat-S v1.0.0, corrected to them), in the DFT code, 2 runs (107 atoms): 72 to 149 s each on one H100.", "RPBE points that relax a cluster, with the search for lower states (first steps chosen on PET-OMat-S v1.0.0, corrected to them), in the DFT code (107 atoms): 36 s on one H100.", "PBEsol points that relax a cluster, with the search for lower states (first steps chosen on PET-OMat-S v1.0.0, corrected to them), in the DFT code (107 atoms): 31 s on one H100.", "r²SCAN+rVV10 single points of a cluster lifted off its slab, with the search for lower states, in the DFT code (3 atoms): 16 s on one H100."]}